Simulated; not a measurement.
{"series": "Wet etching by HF₂⁻, with 3 further water molecules: Ge(SiH₃)–SiH₃, with H or F on the centre", "what_changes": "the number of F groups on the centre", "about": "These values are gathered from the members' own records, and the series may have further members that aren't given here. A pair of members is compared in the methods that have both. The methods disagree on it if two put it in opposite orders, each by more than any stated margin, and it's otherwise too close to tell if one is within that margin. Signs are counted likewise. A percentage is null where the mean size is within the margin. Agreement between methods doesn't show that they're right.", "quantities": [{"quantity": "the free-energy barrier at 25 °C, in kJ/mol, as the largest rise from the separate reactants, their complex or an intermediate", "methods_and_checks": ["Each cluster is a free molecule, whose name gives the bond that breaks after a dash, or as atoms 1 and 2 of its SMILES, and one step's rate isn't a film's etch rate. The functionals' values are def2-TZVPD single points by PySCF 2.15.1, in SMD water unless another continuum is named, on B3LYP-D4's structures, which a learned potential proposed, and with B3LYP-D4's vibrations. Any CCSD(T) is Psi4 1.11's DLPNO, with MP2's correction to the basis limit and ωB97M-V's solvation. The separate reactants are the cluster alone, and the etchant with its waters, each at 1 mol/L but for water, which is pure. Every method's barrier is along the path whose top is the lowest found by ωB97M-V, though it may start from a minimum beside that path, and every method's highest free energy is on that same path, which needn't be the lowest by the other methods. These calculations missed their check against measurements. ωB97M-V's barriers are 13 kJ/mol (17%) off on average for molecules in water, and order 49 of 53 clearly different pairs rightly, but its differences are about as far off as the measured ones are large. Against films' etch rates it's 27 kJ/mol (30%) off for Si, Ge and their compounds, and 44 (54%) too low for metals' oxides. It orders only 24 of 35 clear pairs of films rightly, and wrongly makes nitride faster than silica in dilute HF, and Ge slower than Si in H₂O₂."], "members": [{"member": "GeH₂(SiH₃)–SiH₃", "note": "Direct.", "ωB97M-V": 169.4, "PBE0-D3(BJ)": 172.0, "r²SCAN-D4": 164.1, "LC-ωPBE-D3(BJ)": 182.6, "CCSD(T)": 190.7, "ωB97M-V in C-PCM": 172.1}, {"member": "GeH(SiH₃)F–SiH₃", "note": "Associative. Its record lists a doubt.", "ωB97M-V": 152.6, "PBE0-D3(BJ)": 157.3, "r²SCAN-D4": 149.1, "LC-ωPBE-D3(BJ)": 171.6, "ωB97M-V in C-PCM": 148.6}, {"member": "Ge(SiH₃)F₂–SiH₃", "note": "Associative. Its record lists a doubt.", "ωB97M-V": 151.1, "PBE0-D3(BJ)": 152.9, "r²SCAN-D4": 135.4, "LC-ωPBE-D3(BJ)": 171.6, "ωB97M-V in C-PCM": 153.4}], "agreement": {"margin": 4.0, "all methods": {"on_each_member's_sign": {"agree": 3, "disagree": 0}, "on_each_pair's_order": {"agree": 2, "disagree": 1}}, "PBE0-D3(BJ) against ωB97M-V": {"on_each_member's_sign": {"agree": 3, "disagree": 0}, "on_each_pair's_order": {"agree": 2, "disagree": 0, "too_close_to_tell": 1}, "mean_difference": 3.03, "mean_absolute_difference_as_percent_of_the_mean_size": 1.9, "mean_absolute_difference_in_changes_between_members_as_percent_of_their_mean_size": 15.8}, "r²SCAN-D4 against ωB97M-V": {"on_each_member's_sign": {"agree": 3, "disagree": 0}, "on_each_pair's_order": {"agree": 2, "disagree": 0, "too_close_to_tell": 1}, "mean_difference": -8.17, "mean_absolute_difference_as_percent_of_the_mean_size": 5.2, "mean_absolute_difference_in_changes_between_members_as_percent_of_their_mean_size": 66.7}, "LC-ωPBE-D3(BJ) against ωB97M-V": {"on_each_member's_sign": {"agree": 3, "disagree": 0}, "on_each_pair's_order": {"agree": 2, "disagree": 0, "too_close_to_tell": 1}, "mean_difference": 17.6, "mean_absolute_difference_as_percent_of_the_mean_size": 11.1, "mean_absolute_difference_in_changes_between_members_as_percent_of_their_mean_size": 39.9}, "ωB97M-V in C-PCM against ωB97M-V": {"on_each_member's_sign": {"agree": 3, "disagree": 0}, "on_each_pair's_order": {"agree": 2, "disagree": 0, "too_close_to_tell": 1}, "mean_difference": 0.333, "mean_absolute_difference_as_percent_of_the_mean_size": 1.9, "mean_absolute_difference_in_changes_between_members_as_percent_of_their_mean_size": 36.6}}}, {"quantity": "the path's highest free energy above the separate reactants at 25 °C, in kJ/mol", "methods_and_checks": ["Each cluster is a free molecule, whose name gives the bond that breaks after a dash, or as atoms 1 and 2 of its SMILES, and one step's rate isn't a film's etch rate. The functionals' values are def2-TZVPD single points by PySCF 2.15.1, in SMD water unless another continuum is named, on B3LYP-D4's structures, which a learned potential proposed, and with B3LYP-D4's vibrations. Any CCSD(T) is Psi4 1.11's DLPNO, with MP2's correction to the basis limit and ωB97M-V's solvation. The separate reactants are the cluster alone, and the etchant with its waters, each at 1 mol/L but for water, which is pure. Every method's barrier is along the path whose top is the lowest found by ωB97M-V, though it may start from a minimum beside that path, and every method's highest free energy is on that same path, which needn't be the lowest by the other methods. These calculations missed their check against measurements. ωB97M-V's barriers are 13 kJ/mol (17%) off on average for molecules in water, and order 49 of 53 clearly different pairs rightly, but its differences are about as far off as the measured ones are large. Against films' etch rates it's 27 kJ/mol (30%) off for Si, Ge and their compounds, and 44 (54%) too low for metals' oxides. It orders only 24 of 35 clear pairs of films rightly, and wrongly makes nitride faster than silica in dilute HF, and Ge slower than Si in H₂O₂."], "members": [{"member": "GeH₂(SiH₃)–SiH₃", "ωB97M-V": 169.4, "PBE0-D3(BJ)": 172.0, "r²SCAN-D4": 164.1, "LC-ωPBE-D3(BJ)": 182.6, "CCSD(T)": 190.7, "ωB97M-V in C-PCM": 172.1}, {"member": "GeH(SiH₃)F–SiH₃", "ωB97M-V": 152.6, "PBE0-D3(BJ)": 157.3, "r²SCAN-D4": 149.1, "LC-ωPBE-D3(BJ)": 171.6, "ωB97M-V in C-PCM": 148.6}, {"member": "Ge(SiH₃)F₂–SiH₃", "ωB97M-V": 151.1, "PBE0-D3(BJ)": 152.9, "r²SCAN-D4": 135.4, "LC-ωPBE-D3(BJ)": 171.6, "ωB97M-V in C-PCM": 153.4}], "agreement": {"margin": 4.0, "all methods": {"on_each_member's_sign": {"agree": 3, "disagree": 0}, "on_each_pair's_order": {"agree": 2, "disagree": 1}}, "PBE0-D3(BJ) against ωB97M-V": {"on_each_member's_sign": {"agree": 3, "disagree": 0}, "on_each_pair's_order": {"agree": 2, "disagree": 0, "too_close_to_tell": 1}, "mean_difference": 3.03, "mean_absolute_difference_as_percent_of_the_mean_size": 1.9, "mean_absolute_difference_in_changes_between_members_as_percent_of_their_mean_size": 15.8}, "r²SCAN-D4 against ωB97M-V": {"on_each_member's_sign": {"agree": 3, "disagree": 0}, "on_each_pair's_order": {"agree": 2, "disagree": 0, "too_close_to_tell": 1}, "mean_difference": -8.17, "mean_absolute_difference_as_percent_of_the_mean_size": 5.2, "mean_absolute_difference_in_changes_between_members_as_percent_of_their_mean_size": 66.7}, "LC-ωPBE-D3(BJ) against ωB97M-V": {"on_each_member's_sign": {"agree": 3, "disagree": 0}, "on_each_pair's_order": {"agree": 2, "disagree": 0, "too_close_to_tell": 1}, "mean_difference": 17.6, "mean_absolute_difference_as_percent_of_the_mean_size": 11.1, "mean_absolute_difference_in_changes_between_members_as_percent_of_their_mean_size": 39.9}, "ωB97M-V in C-PCM against ωB97M-V": {"on_each_member's_sign": {"agree": 3, "disagree": 0}, "on_each_pair's_order": {"agree": 2, "disagree": 0, "too_close_to_tell": 1}, "mean_difference": 0.333, "mean_absolute_difference_as_percent_of_the_mean_size": 1.9, "mean_absolute_difference_in_changes_between_members_as_percent_of_their_mean_size": 36.6}}}]}